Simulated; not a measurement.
{"formula": "SrCaAs2O7", "space_group": "P-1", "property": "Bader charges", "method": {"name": "r²SCAN, with Bader's analysis of the density", "program": "our DFT code", "known_error": "In our tests on over 100 crystals, our DFT code's and VASP's mean charges of an element differed by 0.01 e in the median, and by about 0.3 e at most, in perchlorates, where our DFT code's match a calculation with all the electrons."}, "notes": ["A Bader charge is not an oxidation state: in a salt it's usually smaller, and in an alloy it also counts how the atoms share the space.", "Our own script averages the atoms' charges, and gives any maximum of the density on a bond between two like atoms of a non-metal or metalloid to those atoms.", "The remaining notes are on the crystal's structure and ground state.", "The gap in r²SCAN is typically 20 to 30% too narrow, by our tests."], "structure": {"cell": {"a": 5.889, "b": 7.173, "c": 7.551, "alpha": 101.58, "beta": 90.12, "gamma": 98.6}, "sites": [["Sr", "2i", 0.1839, 0.2727, 0.4383], ["Ca", "2i", 0.186, 0.1734, 0.9], ["As", "2i", 0.2939, 0.6725, 0.8793], ["As", "2i", 0.3156, 0.7773, 0.3204], ["O", "2i", 0.0965, 0.82, 0.8732], ["O", "2i", 0.1081, 0.9141, 0.3217], ["O", "2i", 0.212, 0.4489, 0.7672], ["O", "2i", 0.2567, 0.6302, 0.4643], ["O", "2i", 0.292, 0.6241, 0.1018], ["O", "2i", 0.4147, 0.1096, 0.6584], ["O", "2i", 0.4385, 0.2263, 0.1494]], "relaxed_in": "r²SCAN", "starting_structure": "a guess, made by putting other elements into another crystal's structure, and relaxing or resizing it with learned potentials"}, "values": {"mean_charges_e": {"Sr": 1.7, "Ca": 1.65, "As": 2.82, "O": -1.28}, "mean_basin_volumes_Å3": {"Sr": 17.2, "Ca": 11.9, "As": 7.7, "O": 15.7}}, "ground_state": {"method": "r²SCAN", "program": "our DFT code", "energy_above_hull_meV_per_atom": 0, "magnetic_order": "none"}, "run_times": {"this_property": ["Our DFT code, r²SCAN single point with Bader charges (22 atoms, 144 k-points): 21 s on 16 vCPUs (AMD EPYC)."]}}